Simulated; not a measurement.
{"material": "P4₂/nmc HfO₂(001) on F-43m ZnSe(100)", "family": "junctions of semiconductors and insulators", "design": {"substrate": "ZnSe", "film": "HfO2 P4_2/nmc", "fit": 1}, "method": "One abrupt interface between two stoichiometric slabs in vacuum, at 0 K, with the film strained to the substrate. Each crystal was relaxed beforehand in r²SCAN+rVV10 in VASP. The learned potential PET-MAD ranked its faces and endings, and with D3 chose the arrangement, and but for a ferromagnet set the film's thinning and inner displacements and each slab's far face, which DFT holds as they are. r²SCAN+rVV10 in our DFT code (PAW, 480 eV, dipole correction) relaxed up to 6 Å on each side of the interface, and the same atoms of each slab alone, for up to three pairs of endings. The values are those of the pair with the highest work of separation less what its two cuts cost in the potential. Band edges are those of the unstrained bulk crystals in HSE06, plus any spin–orbit shift from r²SCAN in VASP, lined up by the atoms' potentials in each slab's middle, and followed to the interface along any field there.", "check_against_measurements": {"summary": "The valence offsets were compared with published measurements on 103 pairs, whatever face was measured, and the conduction offsets on 40, many of them derived from measured gaps. They were 0.91 and 0.93 eV off (root mean square). Half of the valence offsets were within 0.38 eV, but 19 missed by over 1 eV, and the worst by 3.9 eV. Sorted afterwards, those with a face that is said to be made neutral by a partly filled plane, or with a warning of a field, did no better than predicting no change, and those with a gap of over 6 eV were about 1.2 eV off. The work and the dipole are unchecked. About a fifth of the library was added after this comparison: most of its magnets, ordered alloys and semimetals, every crystal of over 24 atoms, and those with Pr, Nd or a noble gas.", "properties": {"valence offset": {"bar": "missed, with a mean error in a change of 0.92 eV, against a bar of 0.35 and 1.76 for predicting no change", "least_change_taken_as_resolved": "0.95 eV"}, "conduction offset": {"bar": "missed, with a mean error in a change of 0.70 eV, against a bar of 0.35 and 1.42 for predicting no change", "least_change_taken_as_resolved": "0.95 eV"}}}, "known_limit": "Where a line on other endings gives only their values, their warnings weren't printed. Such an ending may have a field, charge in its bands, next to no gap or rearranged atoms, as about half of those in a test of junctions did. Our DFT code often warns that a k-mesh, which is shifted off Γ, lacks the crystal's symmetry. For 107 bulk crystals with that warning, the HSE06 gaps were within 0.1 eV of VASP's. Its effect on the slabs is untested.", "warnings": ["ZnSe's bare levels, and so the dipole, are those of its partly filled plane, and may be far from a real surface's.", "Nothing tests whether the two crystals would react, or whether this interface could be grown. Other faces, endings or oxygen contents can give very different values."], "substrate": {"formula": "ZnSe", "space_group": "F-43m", "lattice_lengths_A": [5.645, 5.645, 5.645], "face": "(100)", "cells_in_the_ending": 2, "outer_planes_before_relaxing": "Zn, Se₂ at 1.4 Å, Zn₂ at 2.8 Å", "hse06_gap_eV": 2.34, "spin_orbit_coupling_included": true, "bare_ionisation_energy_eV": 5.84, "bare_electron_affinity_eV": 3.5}, "film": {"formula": "HfO2", "space_group": "P4_2/nmc", "lattice_lengths_A": [3.564, 3.564, 5.152], "face": "(001)", "cells_in_the_ending": 1, "outer_planes_before_relaxing": "O, Hf at 1.0 Å, O at 2.1 Å, O at 2.6 Å", "hse06_gap_eV": 6.3, "spin_orbit_coupling_included": true, "bare_ionisation_energy_eV": 9.06, "bare_electron_affinity_eV": 2.76}, "fit": "5 cells of HfO₂(001) on 4 of ZnSe(100), with [120] along [01-1], in 63.7 Å² and 161 atoms; the film is strained by +0.2% and +0.2% in the plane and +0.1% along its normal", "values": {"valence_offset_eV": -3.66, "conduction_offset_eV": 0.3, "work_of_separation_J_per_m2": 0.45, "shortest_distance_across_A": 2.04, "interface_dipole_eV": -0.44, "alignment": "straddling (type I), with the lower conduction edge in ZnSe and the higher valence edge in ZnSe"}, "standard_errors": {}, "definitions": {"valence_offset_eV": "The film's valence edge less the substrate's.", "conduction_offset_eV": "The film's conduction edge less the substrate's.", "work_of_separation_J_per_m2": "The energy to part the interface into two relaxed slabs, with the film still strained.", "shortest_distance_across_A": "The shortest distance between an atom of the substrate and one of the film.", "interface_dipole_eV": "How far joining raises the film's levels against the substrate's, from where a common vacuum level puts them."}, "search": ["the learned potential PET-MAD, with D3's dispersion, relaxed 32 placings of 2 pairs of endings, and has a work of separation of 0.51 J/m² for this one", "ZnSe(100) is made neutral by a partly filled outer plane, and ends, before relaxing and in 2 cells of its face, in Zn, Se₂ at 1.4 Å, Zn₂ at 2.8 Å", "HfO₂ ends, before relaxing and in one cell of its face, in O, Hf at 1.0 Å, O at 2.1 Å, O at 2.6 Å"], "other_endings": ["in the same DFT with ZnSe ending in Se, Zn₂ at 1.4 Å, Se₂ at 2.8 Å, which ranks 0.28 J/m² behind: valence offset −2.22 eV, conduction offset +1.74 eV, dipole −0.40 eV and work of separation 0.45 J/m²"], "bonding": "shortest distance across 2.04 Å (O–Zn, the film's atom first); contacts within 1.17 times their covalent radii and 0.7 Å of both atoms' shortest: O–Zn 3.1 per nm² at 2.04–2.06 Å, Hf–Se 3.1 per nm² at 3.04–3.23 Å", "structure": {"cell_A": [[0.0, 7.983, 0.0], [-7.983, 0.0, 0.0], [0.0, 0.0, 50.4]], "symbols": "Zn Se Se Zn Zn Se Se Zn Zn Se Se Zn Zn Se Se Zn Zn Se Se Zn Zn Se Se Zn Zn Se Se Zn Zn Se Se Zn Zn Se Se Zn Zn Se Se Zn Zn Se Se Zn Zn Se Se Zn Zn Se Se Zn Zn Se Se Zn O Hf O O Hf O O Hf O O Hf O O Hf O O Hf O O Hf O O Hf O O Hf O O Hf O O Hf O O Hf O O Hf O O Hf O O Hf O O Hf O O Hf O O Hf O O Hf O O Hf O O Hf O O Hf O O Hf O O Hf O O Hf O O Hf O O Hf O O Hf O O Hf O O Hf O O Hf O O Hf O O Hf O O Hf O O Hf O", "substrate_atoms": 56, "positions_from_the_learned_potential_A": [[-5.99, 2.0, 6.59], [-0.25, 2.0, 6.71], [-7.75, 5.99, 6.71], [-4.0, 3.99, 8.17], [-0.0, 3.99, 8.18], [-5.99, 3.98, 9.6], [-2.0, 4.0, 9.6], [-5.99, 2.0, 11.02], [-5.99, 5.99, 11.02], [-0.0, 2.0, 12.43], [-0.0, 5.99, 12.43], [-3.99, 3.99, 13.84], [0.0, 3.99, 13.84], [-5.99, 3.99, 15.25], [-2.0, 3.99, 15.25], [-2.0, 5.99, 16.66], [-2.0, 2.0, 16.66], [0.0, 2.0, 18.07], [0.0, 5.99, 18.07], [-3.97, 4.01, 19.51], [-0.0, 4.01, 19.49], [-6.0, 4.09, 20.87], [-1.97, 4.06, 20.91], [-2.01, 5.98, 22.5], [-1.98, 1.99, 22.22], [-7.92, 1.48, 23.47], [-0.01, 5.84, 23.95], [-7.74, 3.56, 24.42], [-2.0, 5.99, 6.59], [-4.24, 5.99, 6.71], [-3.75, 2.0, 6.71], [-0.0, 7.98, 8.17], [-4.0, 0.0, 8.18], [-2.0, 7.97, 9.6], [-5.99, 0.01, 9.6], [-2.0, 5.99, 11.02], [-2.0, 2.0, 11.02], [-3.99, 5.99, 12.43], [-3.99, 2.0, 12.43], [0.0, 0.0, 13.84], [-3.99, 0.0, 13.84], [-2.0, 7.98, 15.25], [-5.99, 0.0, 15.25], [-5.99, 2.0, 16.66], [-5.99, 5.99, 16.66], [-3.99, 5.99, 18.07], [-3.99, 2.0, 18.07], [-0.0, 7.97, 19.51], [-3.97, 7.96, 19.49], [-2.01, 7.9, 20.91], [-5.96, 7.89, 20.87], [-5.95, 2.0, 22.12], [-5.99, 5.99, 22.48], [-4.01, 6.11, 23.94], [-3.99, 2.5, 23.5], [-4.24, 0.41, 24.39], [-2.17, 2.0, 43.81], [-2.96, 0.4, 42.87], [-4.56, 1.19, 41.94], [-2.16, 2.0, 41.2], [-3.75, 2.82, 40.23], [-4.54, 1.22, 39.24], [-2.14, 2.02, 38.63], [-2.95, 0.43, 37.62], [-4.54, 1.22, 36.59], [-2.15, 2.02, 36.08], [-3.74, 2.82, 35.05], [-4.54, 1.22, 34.01], [-2.15, 2.02, 33.5], [-2.95, 0.43, 32.47], [-4.52, 1.28, 31.44], [-2.13, 2.04, 30.87], [-3.73, 2.83, 29.86], [-4.49, 1.16, 28.87], [-2.01, 1.99, 28.21], [-2.82, 0.37, 27.35], [-4.52, 0.97, 26.3], [-3.76, 6.79, 43.81], [-4.56, 5.19, 42.87], [-6.15, 5.98, 41.94], [-3.76, 6.79, 41.2], [-5.34, 7.61, 40.23], [-6.14, 6.01, 39.24], [-3.74, 6.81, 38.63], [-4.54, 5.22, 37.62], [-6.14, 6.01, 36.59], [-3.75, 6.81, 36.08], [-5.34, 7.61, 35.05], [-6.14, 6.01, 34.01], [-3.74, 6.81, 33.5], [-4.54, 5.22, 32.47], [-6.13, 6.03, 31.43], [-3.73, 6.85, 30.86], [-5.35, 7.55, 29.85], [-5.86, 5.86, 28.89], [-3.56, 6.67, 28.14], [-4.41, 5.18, 27.11], [-6.02, 5.96, 26.27], [-6.96, 0.4, 43.81], [-7.75, 6.79, 42.87], [-1.37, 7.58, 41.94], [-6.95, 0.4, 41.2], [-0.55, 1.23, 40.23], [-1.35, 7.61, 39.24], [-6.93, 0.42, 38.63], [-7.74, 6.81, 37.62], [-1.35, 7.61, 36.59], [-6.94, 0.42, 36.08], [-0.55, 1.23, 35.05], [-1.35, 7.61, 34.01], [-6.94, 0.42, 33.5], [-7.74, 6.81, 32.47], [-1.33, 7.64, 31.44], [-6.91, 0.42, 30.82], [-0.55, 1.25, 29.88], [-1.36, 7.64, 28.89], [-6.87, 0.28, 28.06], [-7.69, 6.78, 26.98], [-1.34, 7.72, 26.24], [-0.57, 5.19, 43.81], [-1.36, 3.59, 42.87], [-2.96, 4.38, 41.94], [-0.56, 5.19, 41.2], [-2.15, 6.02, 40.23], [-2.94, 4.41, 39.24], [-0.55, 5.21, 38.63], [-1.35, 3.62, 37.62], [-2.95, 4.42, 36.59], [-0.55, 5.21, 36.08], [-2.15, 6.01, 35.05], [-2.94, 4.42, 34.01], [-0.55, 5.21, 33.5], [-1.35, 3.62, 32.47], [-2.94, 4.45, 31.44], [-0.52, 5.25, 30.86], [-2.14, 6.04, 29.89], [-2.66, 4.33, 28.93], [-0.34, 5.27, 28.14], [-1.26, 3.65, 27.37], [-2.72, 4.32, 26.29], [-5.36, 3.59, 43.81], [-6.15, 2.0, 42.87], [-7.75, 2.79, 41.94], [-5.35, 3.59, 41.2], [-6.94, 4.42, 40.23], [-7.73, 2.82, 39.24], [-5.34, 3.62, 38.63], [-6.14, 2.02, 37.62], [-7.74, 2.82, 36.59], [-5.34, 3.62, 36.08], [-6.94, 4.42, 35.05], [-7.73, 2.82, 34.01], [-5.34, 3.62, 33.5], [-6.14, 2.02, 32.47], [-7.73, 2.83, 31.43], [-5.32, 3.64, 30.83], [-6.92, 4.47, 29.88], [-7.52, 2.76, 28.87], [-5.02, 3.51, 28.05], [-6.03, 1.96, 27.3], [-7.53, 2.98, 26.32]], "relaxed_positions_A": [[-5.99, 2.0, 6.59], [-0.25, 2.0, 6.71], [-7.75, 5.99, 6.71], [-4.0, 3.99, 8.17], [-0.0, 3.99, 8.18], [-5.99, 3.98, 9.6], [-2.0, 4.0, 9.6], [-5.99, 2.0, 11.02], [-5.99, 5.99, 11.02], [0.0, 2.0, 12.43], [0.0, 5.99, 12.43], [-3.99, 3.99, 13.84], [0.0, 3.99, 13.84], [-5.99, 3.99, 15.25], [-2.0, 3.99, 15.25], [-2.0, 5.99, 16.66], [-2.0, 2.0, 16.66], [0.0, 2.0, 18.07], [0.0, 5.99, 18.07], [-3.98, 4.01, 19.5], [-0.01, 4.01, 19.47], [-6.01, 4.08, 20.88], [-1.97, 4.06, 20.91], [-2.03, 5.99, 22.47], [-1.98, 1.99, 22.22], [-7.92, 1.48, 23.53], [-0.03, 5.89, 23.97], [-7.73, 3.6, 24.35], [-2.0, 5.99, 6.59], [-4.24, 5.99, 6.71], [-3.75, 2.0, 6.71], [-0.0, 7.98, 8.17], [-4.0, 0.0, 8.18], [-2.0, 7.97, 9.6], [-5.99, 0.01, 9.6], [-2.0, 5.99, 11.02], [-2.0, 2.0, 11.02], [-3.99, 5.99, 12.43], [-3.99, 2.0, 12.43], [0.0, 0.0, 13.84], [-3.99, 0.0, 13.84], [-2.0, 7.98, 15.25], [-5.99, 0.0, 15.25], [-5.99, 2.0, 16.66], [-5.99, 5.99, 16.66], [-3.99, 5.99, 18.07], [-3.99, 2.0, 18.07], [-0.01, 7.97, 19.5], [-3.98, 7.96, 19.47], [-2.01, 7.91, 20.91], [-5.96, 7.9, 20.88], [-5.96, 2.0, 22.13], [-5.99, 5.99, 22.46], [-4.01, 6.07, 23.95], [-4.0, 2.5, 23.54], [-4.26, 0.36, 24.31], [-2.16, 2.01, 43.75], [-2.95, 0.42, 42.81], [-4.55, 1.21, 41.88], [-2.15, 2.02, 41.15], [-3.74, 2.84, 40.17], [-4.53, 1.24, 39.18], [-2.13, 2.04, 38.58], [-2.94, 0.44, 37.57], [-4.53, 1.24, 36.53], [-2.14, 2.04, 36.02], [-3.73, 2.84, 34.99], [-4.53, 1.24, 33.95], [-2.14, 2.04, 33.44], [-2.94, 0.44, 32.41], [-4.53, 1.26, 31.41], [-2.13, 2.03, 30.82], [-3.72, 2.82, 29.79], [-4.51, 1.15, 28.84], [-2.03, 2.0, 28.16], [-2.86, 0.38, 27.29], [-4.57, 0.94, 26.26], [-3.75, 6.8, 43.75], [-4.55, 5.21, 42.81], [-6.14, 6.0, 41.88], [-3.75, 6.81, 41.15], [-5.33, 7.63, 40.17], [-6.13, 6.03, 39.18], [-3.73, 6.83, 38.58], [-4.53, 5.23, 37.57], [-6.13, 6.03, 36.53], [-3.74, 6.83, 36.02], [-5.33, 7.63, 34.99], [-6.13, 6.03, 33.95], [-3.73, 6.83, 33.44], [-4.53, 5.23, 32.41], [-6.14, 6.02, 31.39], [-3.74, 6.83, 30.83], [-5.35, 7.54, 29.79], [-5.83, 5.83, 28.87], [-3.58, 6.67, 28.11], [-4.41, 5.19, 27.04], [-6.03, 5.97, 26.26], [-6.95, 0.42, 43.75], [-7.74, 6.8, 42.81], [-1.36, 7.6, 41.88], [-6.94, 0.42, 41.15], [-0.54, 1.24, 40.17], [-1.34, 7.62, 39.18], [-6.92, 0.44, 38.58], [-7.73, 6.83, 37.57], [-1.34, 7.63, 36.53], [-6.93, 0.44, 36.02], [-0.54, 1.24, 34.99], [-1.34, 7.63, 33.95], [-6.93, 0.44, 33.44], [-7.73, 6.83, 32.41], [-1.33, 7.63, 31.4], [-6.92, 0.4, 30.77], [-0.55, 1.24, 29.81], [-1.39, 7.65, 28.86], [-6.91, 0.27, 28.0], [-7.73, 6.78, 26.86], [-1.41, 7.73, 26.19], [-0.56, 5.21, 43.75], [-1.35, 3.61, 42.81], [-2.95, 4.4, 41.88], [-0.56, 5.21, 41.15], [-2.14, 6.03, 40.17], [-2.93, 4.43, 39.18], [-0.54, 5.23, 38.58], [-1.34, 3.64, 37.57], [-2.94, 4.43, 36.53], [-0.54, 5.23, 36.02], [-2.14, 6.03, 34.99], [-2.93, 4.43, 33.95], [-0.54, 5.23, 33.44], [-1.34, 3.64, 32.41], [-2.94, 4.44, 31.41], [-0.52, 5.24, 30.82], [-2.14, 6.05, 29.83], [-2.64, 4.33, 28.9], [-0.35, 5.3, 28.09], [-1.24, 3.65, 27.31], [-2.69, 4.35, 26.27], [-5.35, 3.61, 43.75], [-6.14, 2.01, 42.81], [-7.74, 2.81, 41.88], [-5.34, 3.61, 41.15], [-6.93, 4.44, 40.17], [-7.72, 2.83, 39.18], [-5.33, 3.63, 38.58], [-6.13, 2.04, 37.57], [-7.73, 2.84, 36.53], [-5.33, 3.64, 36.02], [-6.93, 4.44, 34.99], [-7.72, 2.84, 33.95], [-5.33, 3.64, 33.44], [-6.13, 2.04, 32.41], [-7.73, 2.82, 31.4], [-5.32, 3.62, 30.78], [-6.92, 4.47, 29.82], [-7.52, 2.76, 28.84], [-4.99, 3.5, 27.98], [-6.04, 1.95, 27.24], [-7.51, 3.0, 26.29]], "largest_force_eV_per_A": 0.042}, "run_times": ["structure search with the learned potential PET-MAD and D3 (161 atoms): 316 s on 16 vCPUs (AMD EPYC).", "r²SCAN+rVV10 potentials and edges of a bulk crystal in our DFT code, 2 runs (2 to 6 atoms): 4 to 5 s each on 16 vCPUs (AMD EPYC, Intel Xeon).", "HSE06 band edges of a bulk crystal in our DFT code, 2 runs (2 to 6 atoms): 6 to 7 s each on 16 vCPUs (AMD EPYC).", "r²SCAN+rVV10 relaxation of a slab in our DFT code, 5 runs (56 to 161 atoms): 32 to 534 s each on 16 vCPUs (AMD EPYC).", "r²SCAN+rVV10 single point of a slab in our DFT code, 5 runs (56 to 161 atoms): 71 to 443 s each on 16 vCPUs (AMD EPYC)."]}